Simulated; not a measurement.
{"series": "Wet etching by water, helped by H₃PO₄, with 3 further water molecules: Si–N(SiH₃)₂, with NH₂ or OH on the centre", "what_changes": "the number of OH groups on the centre", "about": "These values are gathered from the members' own records, and the series may have further members that aren't given here. A pair of members is compared in the methods that have both. The methods disagree on it if two put it in opposite orders, each by more than any stated margin, and it's otherwise too close to tell if one is within that margin. Signs are counted likewise. A percentage is null where the mean size is within the margin. Agreement between methods doesn't show that they're right.", "quantities": [{"quantity": "the free-energy barrier at 25 °C, in kJ/mol, as the largest rise from the separate reactants, their complex or an intermediate", "methods_and_checks": ["Each cluster is a free molecule, whose name gives the bond that breaks after a dash, or as atoms 1 and 2 of its SMILES, and one step's rate isn't a film's etch rate. The functionals' values are def2-TZVPD single points by PySCF 2.15.1, in SMD water unless another continuum is named, on B3LYP-D4's structures, which a learned potential proposed, and with B3LYP-D4's vibrations. Any CCSD(T) is Psi4 1.11's DLPNO, with MP2's correction to the basis limit and ωB97M-V's solvation. The separate reactants are the cluster alone, and the etchant with its waters, each at 1 mol/L but for water, which is pure. Every method's barrier is along the path whose top is the lowest found by ωB97M-V, though it may start from a minimum beside that path, and every method's highest free energy is on that same path, which needn't be the lowest by the other methods. These calculations missed their check against measurements. ωB97M-V's barriers are 13 kJ/mol (17%) off on average for molecules in water, and order 49 of 53 clearly different pairs rightly, but its differences are about as far off as the measured ones are large. Against films' etch rates it's 27 kJ/mol (30%) off for Si, Ge and their compounds, and 44 (54%) too low for metals' oxides. It orders only 24 of 35 clear pairs of films rightly, and wrongly makes nitride faster than silica in dilute HF, and Ge slower than Si in H₂O₂.", "Water's own path also runs in such a bath, so a barrier above water's doesn't mean that this etchant slows the step."]}, {"quantity": "the path's highest free energy above the separate reactants at 25 °C, in kJ/mol", "methods_and_checks": ["Each cluster is a free molecule, whose name gives the bond that breaks after a dash, or as atoms 1 and 2 of its SMILES, and one step's rate isn't a film's etch rate. The functionals' values are def2-TZVPD single points by PySCF 2.15.1, in SMD water unless another continuum is named, on B3LYP-D4's structures, which a learned potential proposed, and with B3LYP-D4's vibrations. Any CCSD(T) is Psi4 1.11's DLPNO, with MP2's correction to the basis limit and ωB97M-V's solvation. The separate reactants are the cluster alone, and the etchant with its waters, each at 1 mol/L but for water, which is pure. Every method's barrier is along the path whose top is the lowest found by ωB97M-V, though it may start from a minimum beside that path, and every method's highest free energy is on that same path, which needn't be the lowest by the other methods. These calculations missed their check against measurements. ωB97M-V's barriers are 13 kJ/mol (17%) off on average for molecules in water, and order 49 of 53 clearly different pairs rightly, but its differences are about as far off as the measured ones are large. Against films' etch rates it's 27 kJ/mol (30%) off for Si, Ge and their compounds, and 44 (54%) too low for metals' oxides. It orders only 24 of 35 clear pairs of films rightly, and wrongly makes nitride faster than silica in dilute HF, and Ge slower than Si in H₂O₂.", "Water's own path also runs in such a bath, so a barrier above water's doesn't mean that this etchant slows the step."], "members": [{"member": "Si(NH₂)₃–N(SiH₃)₂", "ωB97M-V": 10.6, "PBE0-D3(BJ)": 7.9, "r²SCAN-D4": 8.2, "LC-ωPBE-D3(BJ)": 5.8, "ωB97M-V in C-PCM": 21.6}, {"member": "Si(NH₂)₂(OH)–N(SiH₃)₂", "ωB97M-V": 4.5, "PBE0-D3(BJ)": 7.3, "r²SCAN-D4": -2.0, "LC-ωPBE-D3(BJ)": -0.4, "ωB97M-V in C-PCM": 14.7}, {"member": "Si(NH₂)(OH)₂–N(SiH₃)₂", "ωB97M-V": 20.1, "PBE0-D3(BJ)": 17.0, "r²SCAN-D4": 14.5, "LC-ωPBE-D3(BJ)": 15.9, "ωB97M-V in C-PCM": 26.5}, {"member": "Si(OH)₃–N(SiH₃)₂", "ωB97M-V": 76.6, "PBE0-D3(BJ)": 76.6, "r²SCAN-D4": 73.1, "LC-ωPBE-D3(BJ)": 79.0, "ωB97M-V in C-PCM": 74.9}], "agreement": {"margin": 4.0, "all methods": {"on_each_member's_sign": {"agree": 3, "disagree": 0, "too_close_to_tell": 1}, "on_each_pair's_order": {"agree": 5, "disagree": 0, "too_close_to_tell": 1}}, "PBE0-D3(BJ) against ωB97M-V": {"on_each_member's_sign": {"agree": 4, "disagree": 0}, "on_each_pair's_order": {"agree": 5, "disagree": 0, "too_close_to_tell": 1}, "mean_difference": -0.75, "mean_absolute_difference_as_percent_of_the_mean_size": 7.7, "mean_absolute_difference_in_changes_between_members_as_percent_of_their_mean_size": 9.0}, "r²SCAN-D4 against ωB97M-V": {"on_each_member's_sign": {"agree": 3, "disagree": 0, "too_close_to_tell": 1}, "on_each_pair's_order": {"agree": 6, "disagree": 0}, "mean_difference": -4.5, "mean_absolute_difference_as_percent_of_the_mean_size": 16.1, "mean_absolute_difference_in_changes_between_members_as_percent_of_their_mean_size": 6.4}, "LC-ωPBE-D3(BJ) against ωB97M-V": {"on_each_member's_sign": {"agree": 3, "disagree": 0, "too_close_to_tell": 1}, "on_each_pair's_order": {"agree": 6, "disagree": 0}, "mean_difference": -2.87, "mean_absolute_difference_as_percent_of_the_mean_size": 14.6, "mean_absolute_difference_in_changes_between_members_as_percent_of_their_mean_size": 10.0}, "ωB97M-V in C-PCM against ωB97M-V": {"on_each_member's_sign": {"agree": 4, "disagree": 0}, "on_each_pair's_order": {"agree": 6, "disagree": 0}, "mean_difference": 6.48, "mean_absolute_difference_as_percent_of_the_mean_size": 26.2, "mean_absolute_difference_in_changes_between_members_as_percent_of_their_mean_size": 18.6}}}]}